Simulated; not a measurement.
{"film": "amorphous In–Ga–Zn oxide (In:Ga:Zn = 3:2:1)", "defect": "an added N₂ molecule", "series": "N₂ molecules in amorphous In–Ga–Zn oxide (In:Ga:Zn = 3:2:1), from site to site", "method": "Plane-wave PAW DFT in our DFT code, at the one k-point (¼, ¼, ¼) and at the film's own fixed lattice. r²SCAN found the structures, with the middle of a smooth cutoff at 330 eV in the searches and then at 540 eV. HSE06, DD-PBE0 and HISS are single points at those structures, at 510 eV. DD-PBE0 has 1/ε∞ = 0.267 of exact exchange, by the film's calculated ε∞, and HISS is a double range-separated hybrid. An even number of electrons was relaxed without spin, and then tested for a lower magnetic state in r²SCAN, but not in the hybrids. \"HSE06, relaxed\" is no single point, but has each structure converged again in HSE06. At each charge DFT relaxed starting structures about the site. Where a first round of those gave a form of the wanted sort, with an even number of electrons, a learned potential proposed more. The lowest form of that sort was taken, which needn't be the lowest in the cell. Where hops were searched, it then settled, step by step, into any lower minimum that it reaches with its charge kept, either over less than 0.2 eV or, if that minimum is no hop away, by a way no higher than its lowest hop. The film wasn't annealed about it. Only whole, neutral N₂ was searched. The first starts lay within about 3.5 Å of the chosen O, and were followed wherever they relaxed to. No dispersion correction was added, which would lower a molecule's energy in the film. Its turning and rattling are treated as harmonic vibrations, which is crude in a wide void. A hop moves the defect by over 1.5 Å, or changes which anions are bonded to each other. It keeps its charge all the way, and in r²SCAN has a barrier back of at least 0.15 eV. Ways on which the charge leaves for a band weren't aimed at, and don't count. A hop may only cross the void that it's in, and leaving that can take several times as much, so the lowest doesn't show how mobile it is. It starts beside its cell's widest void, so the barriers to leaving that are probably higher than those between narrower places. A hop's barrier is r²SCAN's highest saddle over the start, with no zero-point energy or correction for images. Where it has several, those within 0.1 eV of that one were tested too, and some lower ones, as where its prefactor is large. Its rate adds the waiting time over any of them that lengthens the wait by a quarter or more in some method. An untested one may still be the slowest. A rate is along that one way, and counts no time in any minimum but the start. A hop's end may fall further. A single hop may be undone, so these aren't the activation energies of diffusion. Climbing-image nudged elastic bands (NEBs) ran towards the likeliest neighbouring minima. A saddle was sought at each hump, and any that converged was relaxed down both sides, until saddles, or NEBs with no hump, joined the two ends, or a few rounds had run. The lowest hops found are given, with each sort of end in turn. Rates are from harmonic transition-state theory with quantum modes and no thermal expansion, times Skodje and Truhlar's tunnelling factor for a parabolic barrier. A prefactor is one saddle's rate divided by exp(−barrier/kT), so it includes the zero-point energy, which the barrier leaves out. Every method's rate has r²SCAN's prefactor, in which any other mode within 15 cm⁻¹ of zero counts as 15. The modes are the whole cell's, at the lower cutoff. Structures and charges are r²SCAN's. A way that was still unjoined after a few rounds of NEBs was dropped, unless those put it under every joined hop, in which case more were run. In, Ga and Zn count as bonded to O, F or N within 2.65, 2.35 and 2.5 Å, and to Cl within 0.35 more. Two anions are bonded within 2.1 Å, or 2.3 with Cl. A metal's count of O leaves out an added O₂. Its bond to O is broken or made if it passes that length by 0.15 Å on both sides.", "film's_making": "The film is modelled by 8 cubic, periodic and stoichiometric cells of 174 atoms, with no surface and no hydrogen of their own. A learned potential cooled each from a melt, at 10 K/ps from 1,900 to 700 K, at no pressure. r²SCAN relaxed the cells to zero pressure, though a cube keeps a shear stress of about 1 GPa, and aged them: it put a vacancy (neutral, and +2) or a proton at each O, or a hydride beside each metal atom, relaxed, undid that and relaxed again, and kept any form that was over 0.04 eV lower with no O–O or metal–metal bond. A wider search can still find lower ones. A sputtered or ALD film isn't made so, and its structure may differ.", "known_errors": "At 14 sites of seven such defects in two compositions, r²SCAN's search was repeated with about twice the starts and paths. Two, of F and Cl in an O's place, found lower starts and hadn't ended. Of the others' 14 lowest barriers, eight stayed within 0.05 eV, and six fell, by 3 to 23%, so a lower hop is often missed. Converged again in cells four times as large, in r²SCAN at the lower cutoff, 13 barriers moved by 0.06 eV (root mean square; 4% of their mean), and one of them by about 20%. Another, which moves 26 atoms, didn't converge there. At the same structures, 94 r²SCAN barriers, none of them O₂'s, differed in VASP by 0.05 eV (root mean square; 4% of their mean), and the oxide ion's by 9%. Against the RPA at the same structures, 131 barriers of F, Cl, N₂ and the oxide ion differed by 8% in r²SCAN, 4% in HSE06, 5% in DD-PBE0 and 14% in HISS (root mean squares, over their mean of 1.3 eV). These defects' prefactors weren't tested, and nor was the harmonic approximation.", "lab_check": "We know of no measured barrier or rate that is surely this defect's, so these values are unchecked.", "cell": {"atoms": "In36 Ga24 Zn12 O102", "side_Å": 13.08, "film's_density_g/cm³": 6.15}, "site": "cell 8, site 127, an O that was chosen beside its cell's widest void", "charges": [{"charge": "0", "start": {"it_is": "an N₂ molecule", "bonds": ["N–N at 1.096 Å"], "its_anions": [{"atom": "N", "its_metals_(and_how_many_O_each_has)": "none", "Bader_charge_e": -0.05}, {"atom": "N", "its_metals_(and_how_many_O_each_has)": "none", "Bader_charge_e": -0.03}]}, "search": "24 relaxations at neighbouring places, 23 NEBs and 20 saddles, some of which may be the same", "hops": [{"hop": "N₂ moves to another place", "its_move_Å": 1.51, "saddles_on_the_way": 4, "film's_change": {"furthest_move": "In by 1.90 Å", "move_over_0.5_Å": "4 In, 2 N, 9 O, 3 Ga and 1 Zn", "bonds_broken": "6 In–O, 3 Ga–O and 2 Zn–O", "bonds_made": "6 In–O, 4 Ga–O and 1 Zn–O"}, "saddle": {"its_unstable_mode_moves_most": "Ga", "bonds": ["N–N at 1.096 Å"], "its_anions": [{"atom": "N", "its_metals_(and_how_many_O_each_has)": "none", "Bader_charge_e": -0.07}, {"atom": "N", "its_metals_(and_how_many_O_each_has)": "none", "Bader_charge_e": -0.02}], "moving_O's_metals": "Ga at 1.79 Å (4 O), Ga at 1.83 Å (4 O), In at 2.44 Å (6 O)", "atoms_within_3.5_Å_of_the_moving_O_xyz": "O 0.00 0.00 0.00; Ga -0.53 -0.39 -1.67; Ga 1.41 0.99 0.60; In 0.71 -2.32 0.23; O 1.99 -0.86 1.39; O -0.83 -2.20 -1.18; O 2.22 1.75 -0.87; O -0.30 3.04 -0.19; O -2.20 0.15 -2.15; O 1.27 2.04 2.15; O 2.41 -1.96 -1.13; O 0.34 -0.53 -3.28; In -1.78 2.30 -1.66; O -3.03 -1.33 0.60; O 0.05 -2.63 2.18; O -1.86 -0.19 2.95", "imaginary_wavenumber_cm⁻¹": 28}, "end": {"it_is": "an N₂ molecule", "bonds": ["N–N at 1.097 Å"], "its_anions": [{"atom": "N", "its_metals_(and_how_many_O_each_has)": "none", "Bader_charge_e": -0.06}, {"atom": "N", "its_metals_(and_how_many_O_each_has)": "none", "Bader_charge_e": -0.06}]}, "end_over_the_start_eV": {"r²SCAN": 0.63, "HSE06": 0.8, "DD-PBE0": 0.83, "HISS": 1.09, "HSE06, relaxed": 0.81}, "barrier_eV": {"r²SCAN": 0.88, "HSE06": 0.96, "DD-PBE0": 0.97, "HISS": 1.04}, "barrier's_range_across_methods": {"eV": 0.16, "percent_of_their_mean": 17}, "zero-point_change_eV": -0.03, "other_saddles_that_slow_it": [{"over_r²SCAN's_highest_eV": {"r²SCAN": -0.01, "HSE06": 0.0, "DD-PBE0": 0.0, "HISS": 0.06}, "imaginary_wavenumber_cm⁻¹": 87, "zero-point_change_eV": -0.01, "prefactor_THz": {"100 °C": 0.54, "250 °C": 0.48, "400 °C": 0.45}}], "rates": {"100 °C": {"prefactor_THz": 22.0, "log10_of_the_rate_per_second": {"r²SCAN": 0.0, "HSE06": -1.2, "DD-PBE0": -1.4, "HISS": -3.1}, "range_in_decades": 3.1}, "250 °C": {"prefactor_THz": 20.0, "log10_of_the_rate_per_second": {"r²SCAN": 3.3, "HSE06": 2.4, "DD-PBE0": 2.3, "HISS": 1.1}, "range_in_decades": 2.2}, "400 °C": {"prefactor_THz": 20.0, "log10_of_the_rate_per_second": {"r²SCAN": 5.1, "HSE06": 4.5, "DD-PBE0": 4.4, "HISS": 3.4}, "range_in_decades": 1.7}}, "notes": ["At the saddle, a run in relaxed HSE06 failed.", "In HISS there is little or no barrier back, so the end wouldn't last.", "Its rates count the other saddle given too, while the barrier and the prefactor beside them are those of r²SCAN's highest alone. A height over it is from single points at both saddles, as the search left them, with spin tested only at a narrow gap.", "Much of the cell rearranges on the way, so its barrier and prefactor may depend strongly on the cell's size."]}], "barriers_of_the_other_hops_that_were_found,_in_r²SCAN_at_the_lower_cutoff_eV": [2.02], "notes": ["While its hops were searched, it settled 0.20 eV under the first search's lowest form, in r²SCAN, and they start from there."]}], "note_on_the_runs": "A run of rough relaxations has up to four, with the time of all and the steps of the longest.", "run_times": ["rough r²SCAN relaxations of a search, in our DFT code, 6 runs (176 atoms): 535 to 1,035 s each on 4 vCPUs (AMD EPYC, AMD EPYC 9755, Intel Xeon).", "rough r²SCAN bands, with their saddles and descents, in our DFT code, 23 runs (176 atoms): 246 to 5,128 s each on 4 vCPUs (AMD EPYC, AMD EPYC 9755, Intel Xeon).", "r²SCAN saddle search and single point, in our DFT code (176 atoms): 718 s on 8 vCPUs (Intel Xeon).", "single points in HSE06, DD-PBE0, HISS, with the search for lower states, in our DFT code, 2 runs (176 atoms): 41 to 43 s each on one H100.", "r²SCAN relaxation and single point, in our DFT code (176 atoms): 363 s on 8 vCPUs (AMD EPYC 9755).", "HSE06 relaxation and single point, in our DFT code (176 atoms): 32 s on one H100.", "the whole cell's rough r²SCAN force constants, by finite differences, in our DFT code, 3 runs (176 atoms): 234 to 258 s each on one H100.", "single points in r²SCAN, HSE06, DD-PBE0, HISS, with the search for lower states, in our DFT code, 2 runs (176 atoms): 50 to 57 s each on one H100."]}